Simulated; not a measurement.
{"formula": "Sr4BiPt4O11", "space_group": "P-1", "property": "magnetic ground state among collinear orders", "method": {"name": "r²SCAN", "program": "dft", "known_error": "On insulators without a U in our tests, it told rightly whether a magnet has a net moment or is an antiferromagnet in 124 of 135, missed measured ordered moments by 0.4 μB on average, and gave an order to 9 of 22 that really have none. Its competing phases and elements may have used any of our builds. Put on one zero, their energies agreed within 0.13 meV per atom in nine of ten, but about one magnetic run in fifty ended in another state."}, "notes": ["The moments are spins alone, and a site's is that within a sphere whose radius is about 0.4 of its atom's shortest bond.", "A label such as Pt3 counts that element's sites, in the structure's order.", "The values with spin–orbit coupling rest on a further run, with no atom moved and the spins started along c. All the others leave it out.", "The magnetic orders were compared without spin–orbit coupling, which is strong on Pt, and can change which is lowest."], "caution": "Some of these results are doubtful; see the notes after them.", "values": {"magnetic_order": "antiferromagnetic", "kind_of_order_is_decided_in_this_method": true, "net_moment_μB_per_formula_unit": 0.0, "site_moments_μB": {"Pt3": [0.1, -0.1], "Pt4": [0.3, -0.3], "O6": [0.11, -0.11]}, "with_spin_orbit": {"sizes_of_spin_moments_μB": {"Pt": {"from": 0.0, "to": 0.28}}}, "without_it_on_the_same_k_points": {"sizes_of_spin_moments_μB": {"Pt": {"from": 0.0, "to": 0.3}}}, "list_of_orders": [{"order": "the ground state's order (spins opposed in all of the Pt4–Pt4 pairs at 5.70 Å, none at 5.93 Å, half at 7.02 Å and all at 8.63 Å)", "energy_meV_per_magnetic_atom": -23}, {"order": "spins opposed in all of the Pt4–Pt4 pairs at 5.70 Å, none at 5.93 Å, half at 7.02 Å and none at 8.63 Å", "energy_meV_per_magnetic_atom": -12.0}, {"order": "spins opposed in all of the Pt4–Pt4 pairs at 5.70 Å, all at 5.93 Å, half at 7.02 Å and all at 8.63 Å", "energy_meV_per_magnetic_atom": -11.8}, {"order": "spins opposed in none of the Pt4–Pt4 pairs at 5.70 Å, all at 5.93 Å, all at 7.02 Å and all at 8.63 Å", "energy_meV_per_magnetic_atom": -6.5}, {"order": "parallel spins", "energy_meV_per_magnetic_atom": 0}]}, "structure": {"cell": {"a": 5.703, "b": 9.92, "c": 10.19, "alpha": 87.89, "beta": 89.7, "gamma": 89.73}, "sites": [["Sr", "2i", 0.2483, 0.3846, 0.006], ["Sr", "2i", 0.2485, 0.0316, 0.106], ["Sr", "2i", 0.2489, 0.1222, 0.4579], ["Sr", "2i", 0.2515, 0.4744, 0.3763], ["Bi", "2i", 0.2925, 0.7457, 0.7722], ["Pt", "2i", 0.248, 0.368, 0.6788], ["Pt", "2i", 0.2494, 0.1182, 0.7762], ["Pt", "2i", 0.2506, 0.8037, 0.3978], ["Pt", "2i", 0.2518, 0.7096, 0.1487], ["O", "2i", 0.003, 0.3291, 0.5389], ["O", "2i", 0.0027, 0.5703, 0.1952], ["O", "2i", 0.0076, 0.9463, 0.3461], ["O", "2i", 0.0153, 0.1678, 0.9144], ["O", "2i", 0.2501, 0.9332, 0.8654], ["O", "2i", 0.2543, 0.6353, 0.9475], ["O", "2i", 0.3383, 0.2535, 0.2321], ["O", "2i", 0.484, 0.1663, 0.9128], ["O", "2i", 0.4957, 0.9449, 0.3493], ["O", "2i", 0.4971, 0.3299, 0.5394], ["O", "2i", 0.4958, 0.4281, 0.804]], "relaxed_in": "r²SCAN", "starting_structure": "a guess, made by putting other elements into another crystal's structure, and relaxing or resizing it with learned potentials"}, "ground_state": {"method": "r²SCAN", "program": "dft", "energy_above_hull_meV_per_atom": 2}, "notes_on_the_results": {"notes": ["By their coarse meshes of k-points, the list's energies can be several meV off.", "Spins are opposed in all of the Pt4–Pt4 pairs at 5.70 Å and in none at 5.93 Å. The spins form (1 −1 1) layers 1.7 to 2.7 Å apart, two up and two down.", "This is the lowest state found from 13 collinear starts. The list's distances and energies, per magnetic atom, are from rougher runs with fewer k-points, on the structure relaxed from parallel spins. With the full k-points, and relaxed only where that promised a gain, this state lies 23 meV per magnetic atom below parallel spins. Relaxing this order promised next to no gain, so its structure is the one to which the parallel start relaxed. The list leaves out further states, from −3.1 up. The atoms that count as magnetic here are 1/4 of the Pt.", "The ground state's band edges weren't searched for again with spin–orbit coupling, so its gap with that may be too wide.", "Without a U, the gap in r²SCAN of a compound with moments on an open d shell can be several times too narrow."]}}